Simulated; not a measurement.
{"material": "Pca2₁ HfO₂(110) on Cc Cu₂SiS₃(010)", "family": "junctions of semiconductors and insulators", "design": {"substrate": "Cu2SiS3", "film": "HfO2 Pca2_1", "fit": 1}, "method": "One abrupt interface between two stoichiometric slabs in vacuum, at 0 K, with the film strained to the substrate. Indices are on the axes of each space group's standard setting. Each crystal was relaxed beforehand in r²SCAN+rVV10 in VASP. The learned potential PET-MAD ranked its faces and endings, and with D3 chose the arrangement, and but for magnetic metals and some other magnets set the film's thinning and inner displacements and each slab's far face, which DFT holds as they are. r²SCAN+rVV10 in our DFT code (PAW, 480 eV, dipole correction) relaxed up to 6 Å on each side of the interface, and the same atoms of each slab alone, for up to three pairs of endings. The values are those of the pair with the highest work of separation less the cost of its two cuts, which is the potential's less what the bare slabs gain in DFT. Band edges are those of the unstrained bulk crystals in HSE06, plus any spin–orbit shift from r²SCAN in VASP, lined up by the atoms' potentials in each slab's middle, and followed to the interface along any field there.", "check_against_measurements": {"summary": "The valence offsets were compared with published measurements on 103 pairs, whatever face was measured, and the conduction offsets on 40, many of them derived from measured gaps. They were 0.91 and 0.93 eV off (root mean square). Half of the valence offsets were within 0.38 eV, but 19 missed by over 1 eV, and the worst by 3.9 eV. Sorted afterwards, those with a face that is said to be made neutral by a partly filled plane, or with a warning of a field, did no better than predicting no change, and those with a gap of over 6 eV were about 1.2 eV off. The work and the dipole are unchecked. About a fifth of the library was added after this comparison: most of its magnets, ordered alloys and semimetals, every crystal of over 24 atoms, and those with Pr, Nd or a noble gas.", "properties": {"valence offset": {"bar": "missed, with a mean error in a change of 0.92 eV, against a bar of 0.35 and 1.76 for predicting no change", "least_change_taken_as_resolved": "0.95 eV"}, "conduction offset": {"bar": "missed, with a mean error in a change of 0.70 eV, against a bar of 0.35 and 1.42 for predicting no change", "least_change_taken_as_resolved": "0.95 eV"}}}, "known_limit": "Our DFT code often warns that a k-mesh, which is shifted off Γ, lacks the crystal's symmetry. For 107 bulk crystals with that warning, the HSE06 gaps were within 0.1 eV of VASP's. Its effect on the slabs is untested.", "warnings": ["Nothing tests how far the two crystals would react in time, or whether this interface could be grown. Other faces, endings or oxygen contents can give very different values."], "substrate": {"formula": "Cu2SiS3", "space_group": "Cc", "lattice_lengths_A": [6.284, 11.067, 6.266], "face": "(010)", "cells_in_the_ending": 1, "outer_planes_before_relaxing": "CuSiS₂, Cu₂S₂ at 1.9 Å", "on_the_relaxed_bare_face": "each element's outermost atom lies at a depth of 0.0 Å for S, 0.8 Å for Cu and 0.9 Å for Si", "hse06_gap_eV": 2.51, "r2scan_rvv10_gap_without_spin_orbit_coupling_eV": 1.66, "spin_orbit_coupling_included": true, "bare_ionisation_energy_eV": 6.07, "bare_electron_affinity_eV": 3.56}, "film": {"formula": "HfO2", "space_group": "Pca2_1", "lattice_lengths_A": [5.223, 5.015, 5.037], "face": "(110)", "cells_in_the_ending": 1, "outer_planes_before_relaxing": "HfO₃, Hf at 0.4 Å, O at 0.9 Å, O at 1.3 Å", "on_the_relaxed_bare_face": "each element's outermost atom lies at a depth of 0.0 Å for O and 0.4 Å for Hf", "note": "The lattice lengths are the unstrained crystal's, and the bare levels the strained film's.", "hse06_gap_eV": 6.04, "r2scan_rvv10_gap_without_spin_orbit_coupling_eV": 4.95, "spin_orbit_coupling_included": true, "bare_ionisation_energy_eV": 7.17, "bare_electron_affinity_eV": 1.13}, "fit": "2 cells of HfO₂(110) on 2 of Cu₂SiS₃(010), with [1-10] along [101], in 74.8 Å² and 216 atoms; the film is strained by +1.5% and +0.9% in the plane and −0.6% along its normal", "values": {"valence_offset_eV": -3.65, "conduction_offset_eV": -0.11, "work_of_separation_J_per_m2": 1.7, "shortest_distance_across_A": 1.66, "interface_dipole_eV": -2.54, "alignment": "between types I and II, as the two conduction edges are nearly level"}, "standard_errors": {}, "definitions": {"valence_offset_eV": "The film's valence edge less the substrate's.", "conduction_offset_eV": "The film's conduction edge less the substrate's.", "work_of_separation_J_per_m2": "The energy to part the interface into two relaxed slabs, with the film still strained.", "shortest_distance_across_A": "The shortest distance between an atom of the substrate and one of the film.", "interface_dipole_eV": "How far joining raises the film's levels against the substrate's, from where a common vacuum level puts them."}, "search": ["the learned potential PET-MAD, with D3's dispersion, relaxed 32 placings of 2 pairs of endings, and has a work of separation of 1.86 J/m² for this one", "Cu₂SiS₃ ends, before relaxing and in one cell of its face, in CuSiS₂, Cu₂S₂ at 1.9 Å", "HfO₂ ends, before relaxing and in one cell of its face, in HfO₃, Hf at 0.4 Å, O at 0.9 Å, O at 1.3 Å"], "other_endings": ["in the same DFT with HfO₂ ending in O, Hf₂O at 0.6 Å, O₂ at 0.9 Å, HfO₃ at 2.4 Å, which ranks 0.21 J/m² behind: valence offset −3.43 eV, conduction offset +0.11 eV, dipole −2.15 eV and work of separation 1.67 J/m², with a bare ionisation energy of 7.35 eV for HfO₂ and O–Si nearest across (its joined cell's furthest atom, of O, moved 0.81 Å)"], "bonding": "shortest distance across 1.66 Å (O–Si, the film's atom first); contacts within 1.17 times their covalent radii and 0.7 Å of both atoms' shortest: O–Si 4.0 per nm² at 1.66–1.83 Å, O–Cu 1.3 per nm² at 2.09 Å, Hf–S 5.4 per nm² at 2.56–2.60 Å", "structure": {"cell_A": [[4.291, 5.966, 0.0], [-8.242, 5.966, 0.0], [0.0, 0.0, 53.76]], "symbols": "S S Si Cu S Cu Cu S Cu Si S S S S Si Cu S Cu Cu S Cu Si S S S S Si Cu S Cu Cu S Cu Si S S S S Si Cu S Cu Cu S Cu Si S S S S Si Cu S Cu Cu S Cu Si S S S S Si Cu S Cu Cu S Cu Si S S S S Si Cu S Cu Cu S Cu Si S S S S Si Cu S Cu Cu S Cu Si S S O O O Hf Hf O O Hf Hf O O O O O O Hf Hf O O Hf Hf O O O O O O Hf Hf O O Hf Hf O O O O O O Hf Hf O O Hf Hf O O O O O O Hf Hf O O Hf Hf O O O O O O Hf Hf O O Hf Hf O O O O O O Hf Hf O O Hf Hf O O O O O O Hf Hf O O Hf Hf O O O O O O Hf Hf O O Hf Hf O O O O O O Hf Hf O O Hf Hf O O O", "substrate_atoms": 96, "positions_from_the_learned_potential_A": [[0.13, 2.33, 7.43], [2.09, 5.19, 7.56], [1.75, 3.28, 8.28], [-0.4, 0.33, 8.31], [-5.05, 8.29, 9.45], [-2.76, 8.93, 9.41], [-5.05, 5.96, 9.54], [-0.97, 5.27, 9.71], [-6.08, 8.96, 11.35], [-8.15, 6.1, 11.4], [0.01, 2.23, 11.44], [2.29, 5.31, 11.51], [-0.84, 5.3, 13.2], [-5.11, 8.2, 13.29], [-5.02, 6.11, 13.29], [-0.99, 2.99, 13.33], [2.13, 5.27, 15.0], [-1.99, 5.98, 15.07], [2.13, 3.0, 15.18], [-0.01, 2.29, 15.25], [-5.11, 5.97, 16.92], [-0.9, 3.12, 16.95], [-0.99, 5.22, 16.96], [-4.96, 8.28, 17.05], [0.14, 2.32, 18.73], [2.14, 5.22, 18.82], [2.23, 3.12, 18.83], [0.0, 0.01, 18.86], [-5.12, 8.26, 20.53], [-2.98, 8.96, 20.6], [-5.12, 5.98, 20.71], [-1.0, 5.27, 20.78], [2.15, 2.99, 22.46], [0.09, 0.14, 22.49], [-0.0, 2.23, 22.49], [2.29, 5.3, 22.59], [-0.84, 5.27, 24.25], [-5.11, 8.22, 24.35], [-5.02, 6.13, 24.36], [-0.87, 2.87, 24.55], [2.15, 5.23, 26.06], [-1.93, 6.0, 26.15], [2.11, 2.94, 26.29], [-0.04, 2.39, 26.57], [-5.36, 6.19, 27.58], [-1.19, 3.05, 28.42], [-0.87, 5.2, 27.98], [-4.78, 8.31, 28.03], [-1.85, 8.29, 7.43], [-4.17, 5.19, 7.56], [-4.51, 3.28, 8.28], [-2.37, 6.3, 8.31], [-3.07, 2.32, 9.45], [-0.79, 2.97, 9.41], [1.22, 5.96, 9.54], [-7.24, 5.27, 9.71], [-4.1, 2.99, 11.35], [-1.88, 6.1, 11.4], [-1.97, 8.19, 11.44], [-3.97, 5.31, 11.51], [-7.11, 5.3, 13.2], [1.16, 8.2, 13.29], [1.24, 6.11, 13.29], [-2.96, 8.96, 13.33], [-4.14, 5.27, 15.0], [-0.01, 0.01, 15.07], [-4.13, 3.0, 15.18], [-1.99, 8.26, 15.25], [1.16, 5.97, 16.92], [-2.88, 9.09, 16.95], [-2.97, 11.18, 16.96], [-2.99, 2.32, 17.05], [-1.83, 8.28, 18.73], [-4.12, 5.22, 18.82], [-4.04, 3.12, 18.83], [-1.97, 5.97, 18.86], [-3.15, 2.29, 20.53], [-1.0, 3.0, 20.6], [1.14, 5.98, 20.71], [-7.27, 5.27, 20.78], [-4.12, 2.99, 22.46], [-1.89, 6.11, 22.49], [-1.98, 8.2, 22.49], [-3.98, 5.3, 22.59], [-7.11, 5.31, 24.26], [-3.04, 2.2, 24.26], [1.23, 6.08, 24.38], [-2.96, 8.96, 24.42], [-4.08, 5.28, 26.03], [-0.11, 0.23, 25.97], [-4.12, 3.04, 26.02], [-1.93, 8.27, 26.29], [1.3, 5.91, 28.03], [-2.77, 9.11, 28.04], [-3.07, 11.2, 27.82], [1.16, 8.21, 27.87], [-1.24, 9.33, 46.33], [-2.04, 4.4, 46.31], [0.96, 7.84, 46.13], [-3.13, 8.73, 45.88], [-5.54, 5.56, 45.85], [-3.6, 6.68, 45.81], [-0.73, 6.47, 45.01], [-0.18, 8.53, 44.59], [-2.41, 5.4, 44.59], [-4.49, 4.68, 44.27], [-2.3, 8.6, 44.13], [-2.38, 3.23, 44.13], [-3.26, 6.43, 42.79], [0.08, 7.63, 42.74], [-1.12, 5.03, 42.62], [-5.26, 5.78, 42.46], [-3.26, 8.65, 42.32], [-1.48, 9.83, 41.9], [-2.83, 3.61, 41.42], [-2.27, 5.64, 40.94], [-0.18, 8.52, 40.82], [-2.29, 7.75, 40.69], [-4.36, 5.81, 40.58], [-0.16, 6.38, 40.55], [-1.03, 9.53, 39.16], [-1.97, 4.76, 39.13], [1.12, 8.14, 39.03], [-3.06, 8.87, 38.9], [-5.29, 5.8, 38.78], [-3.53, 6.97, 38.3], [-0.59, 6.71, 37.82], [-0.03, 8.75, 37.34], [-2.24, 5.66, 37.23], [-4.35, 4.89, 37.1], [-2.13, 8.91, 36.99], [-2.21, 3.52, 36.96], [-3.09, 6.66, 35.57], [0.26, 7.87, 35.54], [-0.94, 5.28, 35.43], [-5.12, 6.01, 35.3], [-3.06, 8.9, 35.18], [-5.59, 4.1, 34.67], [-2.64, 3.82, 34.19], [-2.1, 5.88, 33.79], [-0.02, 8.73, 33.63], [-2.16, 7.97, 33.5], [-4.19, 5.98, 33.35], [-0.01, 6.61, 33.35], [-0.95, 9.63, 31.85], [-1.76, 4.99, 31.96], [-3.02, 2.38, 31.85], [-2.96, 9.08, 31.75], [-5.15, 6.0, 31.53], [-3.35, 7.21, 31.04], [-0.39, 6.92, 30.55], [0.15, 8.96, 30.14], [-2.12, 5.83, 30.17], [-4.14, 5.07, 30.0], [-1.89, 8.89, 29.4], [-2.06, 3.68, 29.88], [2.88, 6.35, 46.33], [-6.16, 7.39, 46.31], [-3.16, 10.83, 46.13], [0.99, 5.74, 45.88], [-1.42, 2.58, 45.85], [0.53, 3.7, 45.81], [-4.86, 9.45, 45.01], [3.94, 5.55, 44.59], [1.71, 2.41, 44.59], [-0.37, 1.7, 44.27], [1.82, 5.62, 44.13], [-6.5, 6.22, 44.13], [0.86, 3.45, 42.79], [-4.04, 10.61, 42.74], [-5.24, 8.01, 42.62], [-1.14, 2.8, 42.46], [0.86, 5.67, 42.32], [2.64, 6.85, 41.9], [-6.95, 6.59, 41.42], [1.86, 2.66, 40.94], [3.94, 5.54, 40.82], [1.83, 4.77, 40.69], [-0.24, 2.83, 40.58], [-4.28, 9.36, 40.55], [3.09, 6.54, 39.16], [-6.09, 7.74, 39.13], [-3.0, 11.13, 39.03], [1.06, 5.89, 38.9], [-1.17, 2.81, 38.78], [0.59, 3.99, 38.3], [-4.71, 9.7, 37.82], [4.09, 5.76, 37.34], [1.88, 2.68, 37.23], [-0.23, 1.91, 37.1], [1.99, 5.93, 36.99], [-6.33, 6.5, 36.96], [1.03, 3.68, 35.57], [-3.86, 10.85, 35.54], [-5.06, 8.27, 35.43], [-1.0, 3.03, 35.3], [1.07, 5.92, 35.18], [-1.47, 1.13, 34.69], [-6.76, 6.85, 34.19], [2.04, 2.93, 33.8], [4.12, 5.79, 33.66], [2.01, 5.03, 33.44], [-0.05, 3.07, 33.39], [-4.1, 9.61, 33.38], [-0.95, 0.88, 31.91], [-5.76, 8.08, 31.99], [-7.14, 5.34, 31.9], [1.24, 6.12, 31.62], [-1.0, 3.02, 31.62], [0.73, 4.15, 31.06], [-4.43, 9.9, 30.51], [4.24, 5.97, 30.18], [2.06, 2.87, 30.15], [-0.18, 2.23, 29.58], [2.24, 5.98, 29.81], [-6.36, 6.82, 30.01]], "relaxed_positions_A": [[0.13, 2.33, 7.43], [2.09, 5.19, 7.56], [1.75, 3.28, 8.28], [-0.4, 0.33, 8.31], [-5.05, 8.29, 9.45], [-2.76, 8.93, 9.41], [-5.05, 5.96, 9.54], [-0.97, 5.27, 9.71], [-6.08, 8.96, 11.35], [-8.15, 6.1, 11.4], [0.01, 2.23, 11.44], [2.29, 5.31, 11.51], [-0.84, 5.3, 13.2], [-5.11, 8.2, 13.29], [-5.02, 6.11, 13.29], [-0.99, 2.99, 13.33], [2.13, 5.27, 15.0], [-1.99, 5.98, 15.07], [2.13, 3.0, 15.18], [-0.01, 2.29, 15.25], [-5.11, 5.97, 16.92], [-0.9, 3.12, 16.95], [-0.99, 5.22, 16.96], [-4.96, 8.28, 17.05], [0.14, 2.32, 18.73], [2.14, 5.22, 18.82], [2.23, 3.12, 18.83], [0.0, 0.01, 18.86], [-5.12, 8.26, 20.53], [-2.98, 8.96, 20.6], [-5.12, 5.98, 20.71], [-1.0, 5.27, 20.78], [2.15, 2.99, 22.46], [0.09, 0.14, 22.49], [-0.0, 2.23, 22.49], [2.29, 5.3, 22.59], [-0.83, 5.28, 24.27], [-5.13, 8.22, 24.37], [-5.02, 6.13, 24.34], [-0.9, 2.93, 24.53], [2.16, 5.22, 26.05], [-1.93, 6.03, 26.14], [2.07, 2.91, 26.32], [-0.09, 2.41, 26.6], [-5.41, 6.29, 27.41], [-1.2, 3.08, 28.43], [-0.9, 5.24, 28.01], [-4.81, 8.33, 28.08], [-1.85, 8.29, 7.43], [-4.17, 5.19, 7.56], [-4.51, 3.28, 8.28], [-2.37, 6.3, 8.31], [-3.07, 2.32, 9.45], [-0.79, 2.97, 9.41], [1.22, 5.96, 9.54], [-7.24, 5.27, 9.71], [-4.1, 2.99, 11.35], [-1.88, 6.1, 11.4], [-1.97, 8.19, 11.44], [-3.97, 5.31, 11.51], [-7.11, 5.3, 13.2], [1.16, 8.2, 13.29], [1.24, 6.11, 13.29], [-2.96, 8.96, 13.33], [-4.14, 5.27, 15.0], [-0.01, 0.01, 15.07], [-4.13, 3.0, 15.18], [-1.99, 8.26, 15.25], [1.16, 5.97, 16.92], [-2.88, 9.09, 16.95], [-2.97, 11.18, 16.96], [-2.99, 2.32, 17.05], [-1.83, 8.28, 18.73], [-4.12, 5.22, 18.82], [-4.04, 3.12, 18.83], [-1.97, 5.97, 18.86], [-3.15, 2.29, 20.53], [-1.0, 3.0, 20.6], [1.14, 5.98, 20.71], [-7.27, 5.27, 20.78], [-4.12, 2.99, 22.46], [-1.89, 6.11, 22.49], [-1.98, 8.2, 22.49], [-3.98, 5.3, 22.59], [-7.11, 5.32, 24.27], [-3.06, 2.22, 24.28], [1.25, 6.09, 24.37], [-2.99, 8.98, 24.39], [-4.07, 5.27, 26.0], [-0.09, 0.23, 26.01], [-4.16, 3.02, 26.04], [-1.97, 8.3, 26.32], [1.29, 5.94, 27.97], [-2.79, 9.13, 28.07], [-3.06, 11.23, 27.88], [1.13, 8.23, 27.92], [-1.27, 9.34, 46.36], [-2.07, 4.41, 46.34], [0.94, 7.85, 46.16], [-3.16, 8.73, 45.91], [-5.57, 5.57, 45.89], [-3.62, 6.69, 45.84], [-0.76, 6.47, 45.04], [-0.21, 8.54, 44.63], [-2.44, 5.4, 44.62], [-4.52, 4.69, 44.3], [-2.33, 8.6, 44.16], [-2.41, 3.24, 44.16], [-3.28, 6.44, 42.82], [0.05, 7.63, 42.78], [-1.15, 5.04, 42.65], [-5.29, 5.78, 42.49], [-3.29, 8.66, 42.35], [-1.5, 9.84, 41.93], [-2.85, 3.62, 41.45], [-2.29, 5.65, 40.97], [-0.21, 8.53, 40.85], [-2.32, 7.76, 40.72], [-4.39, 5.82, 40.62], [-0.18, 6.39, 40.58], [-1.06, 9.53, 39.2], [-2.0, 4.77, 39.16], [1.09, 8.15, 39.06], [-3.09, 8.88, 38.93], [-5.32, 5.8, 38.81], [-3.56, 6.98, 38.33], [-0.62, 6.72, 37.85], [-0.06, 8.75, 37.38], [-2.27, 5.67, 37.26], [-4.38, 4.9, 37.13], [-2.16, 8.92, 37.02], [-2.24, 3.53, 36.99], [-3.11, 6.67, 35.6], [0.23, 7.87, 35.57], [-0.97, 5.29, 35.46], [-5.15, 6.02, 35.33], [-3.08, 8.91, 35.21], [-5.63, 4.12, 34.72], [-2.69, 3.84, 34.25], [-2.12, 5.88, 33.8], [-0.05, 8.74, 33.64], [-2.18, 7.98, 33.55], [-4.22, 6.01, 33.4], [-0.02, 6.62, 33.39], [-0.99, 9.64, 31.91], [-1.78, 5.0, 32.0], [-3.04, 2.41, 31.89], [-2.98, 9.09, 31.77], [-5.18, 6.02, 31.57], [-3.38, 7.22, 31.1], [-0.43, 6.94, 30.63], [0.13, 8.97, 30.15], [-2.14, 5.85, 30.19], [-4.15, 5.07, 30.08], [-1.93, 8.89, 29.46], [-2.07, 3.71, 29.91], [2.85, 6.35, 46.36], [-6.19, 7.39, 46.34], [-3.19, 10.83, 46.16], [0.96, 5.75, 45.91], [-1.45, 2.59, 45.89], [0.5, 3.71, 45.84], [-4.88, 9.46, 45.04], [3.92, 5.56, 44.63], [1.68, 2.42, 44.62], [-0.39, 1.71, 44.3], [1.79, 5.62, 44.16], [-6.53, 6.22, 44.16], [0.84, 3.46, 42.82], [-4.07, 10.62, 42.78], [-5.27, 8.02, 42.65], [-1.17, 2.8, 42.49], [0.83, 5.68, 42.35], [2.62, 6.86, 41.93], [-6.97, 6.6, 41.45], [1.83, 2.67, 40.97], [3.91, 5.54, 40.85], [1.8, 4.78, 40.72], [-0.27, 2.83, 40.62], [-4.3, 9.37, 40.58], [3.06, 6.55, 39.2], [-6.12, 7.75, 39.16], [-3.03, 11.13, 39.06], [1.03, 5.9, 38.93], [-1.19, 2.82, 38.81], [0.56, 4.0, 38.33], [-4.74, 9.7, 37.85], [4.06, 5.77, 37.38], [1.85, 2.68, 37.26], [-0.26, 1.92, 37.13], [1.96, 5.94, 37.02], [-6.36, 6.51, 36.99], [1.01, 3.69, 35.6], [-3.89, 10.85, 35.57], [-5.09, 8.27, 35.46], [-1.03, 3.03, 35.33], [1.04, 5.92, 35.21], [-1.5, 1.14, 34.73], [-6.8, 6.86, 34.26], [2.01, 2.94, 33.81], [4.1, 5.79, 33.66], [2.0, 5.04, 33.5], [-0.09, 3.1, 33.44], [-4.12, 9.62, 33.42], [-0.97, 0.9, 31.97], [-5.77, 8.1, 32.03], [-7.16, 5.34, 31.94], [1.21, 6.13, 31.63], [-1.02, 3.03, 31.63], [0.72, 4.17, 31.11], [-4.47, 9.93, 30.57], [4.21, 5.97, 30.18], [2.03, 2.87, 30.16], [-0.2, 2.26, 29.62], [2.21, 6.03, 29.85], [-6.39, 6.84, 30.09]], "largest_force_eV_per_A": 0.058}, "run_times": ["structure search with the learned potential PET-MAD and D3 (216 atoms): 558 s on 16 vCPUs (AMD EPYC).", "r²SCAN+rVV10 potentials and edges of a bulk crystal in our DFT code, 2 runs (12 atoms): 10 to 11 s each on 16 vCPUs (AMD EPYC, Intel Xeon).", "HSE06 band edges of a bulk crystal in our DFT code, 2 runs (12 atoms): 11 to 19 s each on 16 vCPUs (AMD EPYC).", "r²SCAN+rVV10 relaxation of a slab in our DFT code, 5 runs (96 to 216 atoms): 71 to 2,630 s each on 16 vCPUs (Intel Xeon).", "r²SCAN+rVV10 single point of a slab in our DFT code, 5 runs (96 to 216 atoms): 82 to 543 s each on 16 vCPUs (Intel Xeon)."]}